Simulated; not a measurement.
{"formula": "MgWNi6", "space_group": "P4/mmm", "property": "plasma frequency and Fermi velocity", "method": {"name": "r²SCAN", "program": "The DFT code and BoltzTraP2 26.3.1", "known_error": "In our tests on 28 metals, its plasma frequencies missed the measured ones by 13% in the median and were mostly too high, most of all in the magnets Fe and FeSn, at 1.7 and 2.6 times the measured."}, "notes": ["BoltzTraP2 interpolated the bands from 216 irreducible k-points. The sums over the Fermi surface are at 300 K, without spin–orbit coupling. The plasma frequency is Drude's, unscreened. All electrons are taken to have one mean free path λ, which isn't calculated. Correlations that make electrons heavier are left out."], "values": {"plasma_frequency_eV": 2.19, "rms_fermi_velocity_1e5_m_per_s": 3.64, "resistivity_times_mean_free_path_1e-16_ohm_m2": 43.7, "lowest_plasma_frequency_eV": 2.14, "highest_plasma_frequency_eV": 2.22, "resistivity_times_mean_free_path_along_best_axis_1e-16_ohm_m2": 42.6, "resistivity_times_mean_free_path_along_worst_axis_1e-16_ohm_m2": 46.1}, "structure": {"cell": {"a": 3.604, "c": 7.153}, "sites": [["Mg", "1a", 0, 0, 0], ["W", "1b", 0, 0, 0.5], ["Ni", "1c", 0.5, 0.5, 0], ["Ni", "1d", 0.5, 0.5, 0.5], ["Ni", "4i", 0, 0.5, 0.2588]], "relaxed_in": "r²SCAN", "starting_structure": "a guess, made by putting other elements into a structure that a learned potential had relaxed, and scaling its cell"}, "ground_state": {"method": "r²SCAN", "program": "dft", "energy_above_hull_meV_per_atom": 6, "magnetic_order": "none"}, "notes_on_the_results": {"notes": ["The plasma frequency is 2.22 eV in the ab plane and 2.14 along c, with a root mean square of 2.19. On their own k-mesh, these sums have 0.16 states per eV and atom at the Fermi level.", "The resistivity times λ is 42.6 × 10⁻¹⁶ Ω m² in the ab plane and 46.1 along c, with a harmonic mean of 43.7."]}, "run_times": {"this_property": ["r²SCAN single point with band energies, 2 runs (8 atoms, 486 k-points): 12 s (bands at 90 k-points) and 16 s (bands at 216 k-points) on 4 vCPUs.", "r²SCAN single point with band energies (8 atoms, 486 k-points, bands at 320 k-points): 11 s on 16 vCPUs (Intel Xeon).", "BoltzTraP2, band interpolation and Boltzmann transport, 2 runs (8 atoms, 8 bands): 4 s (90 irreducible k-points) and 4 s (216 irreducible k-points) on 4 vCPUs (Intel Xeon).", "Together these used 5.3 vCPU-minutes."]}}